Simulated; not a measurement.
{"formula": "RaSrLuBiO6", "space_group": "Pc", "property": "Bader charges", "method": {"name": "r²SCAN, with Bader's analysis of the density", "program": "our DFT code", "known_error": "In our tests on over 100 crystals, our DFT code's and VASP's mean charges of an element differed by 0.01 e in the median, and by about 0.3 e at most, in perchlorates, where our DFT code's match a calculation with all the electrons."}, "notes": ["A Bader charge is not an oxidation state: in a salt it's usually smaller, and in an alloy it also counts how the atoms share the space.", "Our own script averages the atoms' charges, and gives any maximum of the density on a bond between two like atoms of a non-metal or metalloid to those atoms.", "The values leave out spin–orbit coupling.", "The remaining notes are on the crystal's structure and ground state.", "Nearly all the compounds of Ra from which the hull is built are copies of like elements' compounds, so a missing competing phase is likelier than usual.", "The gap in r²SCAN is typically 20 to 30% too narrow, by our tests."], "values": {"mean_charges_e": {"Ra": 1.61, "Sr": 1.64, "Lu": 2.19, "Bi": 2.58, "O": -1.34}, "mean_basin_volumes_Å3": {"Ra": 24.9, "Sr": 17.6, "Lu": 11.5, "Bi": 12.3, "O": 14.5}}, "structure": {"cell": {"a": 6.003, "b": 6.028, "c": 10.375, "beta": 125.25}, "sites": [["Ra", "2a", 0, 0.2448, 0], ["Sr", "2a", 0.4883, 0.2829, 0.4999], ["Lu", "2a", 0.7488, 0.2457, 0.2504], ["Bi", "2a", 0.2481, 0.2474, 0.749], ["O", "2a", 0.0211, 0.4878, 0.7752], ["O", "2a", 0.0749, 0.0263, 0.2873], ["O", "2a", 0.4583, 0.4954, 0.2225], ["O", "2a", 0.4855, 0.0353, 0.7114], ["O", "2a", 0.535, 0.2707, 0.9949], ["O", "2a", 0.9274, 0.2447, 0.5054]], "relaxed_in": "r²SCAN", "starting_structure": "a guess, made by putting other elements into another crystal's structure, with its cell estimated from like compounds, by learned potentials and a fit to DFT's volumes"}, "ground_state": {"method": "r²SCAN", "program": "our DFT code", "energy_above_hull_meV_per_atom": 26, "magnetic_order": "none"}, "run_times": {"this_property": ["Our DFT code, r²SCAN single point with Bader charges (20 atoms, 120 k-points): 31 s on 16 vCPUs (Intel Xeon)."]}}